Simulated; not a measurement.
{"material": "Fd-3m ZrMo₂(110) on C2/m Al₂O₃(100)", "family": "metals on semiconductors and insulators", "design": {"substrate": "Al2O3 C2/m", "film": "ZrMo2", "fit": 1}, "method": "One abrupt interface between two stoichiometric slabs in vacuum, at 0 K, with the film strained to the substrate. Indices are on the axes of each space group's standard setting. Each crystal was relaxed beforehand in r²SCAN+rVV10 in VASP. The learned potential PET-MAD ranked its faces and endings, and with D3 chose the arrangement, and but for magnetic metals and some other magnets set the film's thinning and inner displacements and each slab's far face, which DFT holds as they are. r²SCAN+rVV10 in our DFT code (PAW, 480 eV, dipole correction) relaxed up to 6 Å on each side of the interface, and the same atoms of each slab alone, for up to three pairs of endings. The values are those of the pair with the highest work of separation less the cost of its two cuts, which is the potential's less what the bare slabs gain in DFT. Band edges are those of the unstrained bulk crystals in HSE06, plus any spin–orbit shift from r²SCAN in VASP, lined up by the atoms' potentials in each slab's middle, and followed to the interface along any field there.", "check_against_measurements": {"summary": "The barriers were compared with published measurements on 249 pairs, whatever face was measured and with a pair's two barriers related by its measured gap, and were 0.45 eV off for electrons and 0.53 for holes (root mean square), with the largest misses on wide gaps. Their differences between two substrates under one metal beat predicting none, though for electrons only narrowly without the gaps of over 5 eV, but those between two metals on one substrate didn't: they were 0.44 eV off against 0.38, though 70% of those measured at 0.2 eV or more had the right sign. The works were compared with those of 62 pairs, mostly from liquid drops on ceramics or glass and then raised by 28% (the median by which the solid metals' calculated surface energies exceed their liquids' measured surface tensions), and were 0.76 J/m² too high on average, most of all on nitrides, SiC and diamond, and their differences were worse than predicting none (1.04 against 0.54 J/m²). The dipole is unchecked. Where two metals' barriers were calculated to differ by 0.65 eV or more, the measured difference was typically a third of that, so a ranking of metals is the calculation's, and may not hold in real contacts. The 25 electron barriers that were calculated at 0.6 eV or less, with 1.5 eV or more for holes, were 0.5 eV too low on average. About a fifth of the library was added after this comparison: most of its magnets, ordered alloys and semimetals, every crystal of over 24 atoms, and those with Pr, Nd or a noble gas. Eleven electron barriers with those metals, seven of them Cr's, were then 0.77 eV off, or 0.43 without Cr on BN, which was 2.2 eV too low. Three more were stopped unfinished.", "properties": {"electron barrier": {"bar": "missed, with an error in a change of substrate of 0.63 eV, against a bar of 0.40 and 1.31 for predicting no change", "least_change_taken_as_resolved": "0.65 eV"}, "hole barrier": {"bar": "missed, with an error in a change of substrate of 0.80 eV, against a bar of 0.40 and 1.71 for predicting no change", "least_change_taken_as_resolved": "0.8 eV"}}, "failed": {"a barrier's change between two metals on one substrate": "an error of 0.44 eV, against a bar of 0.40 and 0.38 for predicting no change", "work of separation": "an error in a change of 1.04 J/m², against a bar of 0.45 and 0.54 for predicting no change"}}, "known_limit": "Against measurements of liquid metals on crystals with a gap, this method's works of separation did worse than predicting no change. They are those of ideal, clean faces, and can be many times the measured ones, above all on diamond, SiC and nitrides. Our DFT code often warns that a k-mesh, which is shifted off Γ, lacks the crystal's symmetry. For 107 bulk crystals with that warning, the HSE06 gaps were within 0.1 eV of VASP's. Its effect on the slabs is untested.", "warnings": ["Nothing tests how far the two crystals would react in time, or whether this interface could be grown. Other faces, endings or oxygen contents can give very different values."], "substrate": {"formula": "Al2O3", "space_group": "C2/m", "lattice_lengths_A": [11.754, 2.903, 5.61], "face": "(100)", "cells_in_the_ending": 1, "outer_planes_before_relaxing": "AlO₂, Al at 0.9 Å, O₂ at 2.0 Å", "on_the_relaxed_bare_face": "each element's outermost atom lies at a depth of 0.0 Å for O and 0.3 Å for Al", "hse06_gap_eV": 6.64, "r2scan_rvv10_gap_without_spin_orbit_coupling_eV": 5.57, "spin_orbit_coupling_included": false, "bare_ionisation_energy_eV": 7.94, "bare_electron_affinity_eV": 1.3}, "film": {"formula": "ZrMo2", "space_group": "Fd-3m", "lattice_lengths_A": [7.587, 7.587, 7.587], "face": "(110)", "cells_in_the_ending": 1, "outer_planes_before_relaxing": "Zr₂Mo₂, Mo₂ at 1.3 Å, Zr₂Mo₂ at 2.7 Å", "on_the_relaxed_bare_face": "each element's outermost atom lies at a depth of 0.0 Å for Zr and 0.0 Å for Mo", "note": "The lattice lengths are the unstrained crystal's, and the bare levels the strained film's.", "bare_work_function_eV": 4.01}, "fit": "2 cells of ZrMo₂(110) on 5 of Al₂O₃(100), with [1-10] along [001], in 81.4 Å² and 260 atoms; the film is strained by +4.6% and −4.3% in the plane and +0.2% along its normal", "values": {"electron_barrier_eV": 1.41, "hole_barrier_eV": 5.23, "work_of_separation_J_per_m2": 1.08, "shortest_distance_across_A": 2.27, "interface_dipole_eV": 1.3}, "standard_errors": {}, "definitions": {"electron_barrier_eV": "The substrate's conduction edge less the Fermi level.", "hole_barrier_eV": "The Fermi level less the substrate's valence edge.", "work_of_separation_J_per_m2": "The energy to part the interface into two relaxed slabs, with the film still strained.", "shortest_distance_across_A": "The shortest distance between an atom of the substrate and one of the film.", "interface_dipole_eV": "How far joining raises the film's levels against the substrate's, from where a common vacuum level puts them."}, "search": ["the learned potential PET-MAD, with D3's dispersion, relaxed 30 placings of 3 pairs of endings, and has a work of separation of 1.27 J/m² for this one", "Al₂O₃ ends, before relaxing and in one cell of its face, in AlO₂, Al at 0.9 Å, O₂ at 2.0 Å", "ZrMo₂ ends, before relaxing and in one cell of its face, in Zr₂Mo₂, Mo₂ at 1.3 Å, Zr₂Mo₂ at 2.7 Å"], "other_endings": ["in the same DFT with ZrMo₂ ending in Mo₂, Zr₂Mo₂ at 1.3 Å, Mo₂ at 2.7 Å, which ranks 0.11 J/m² behind: electron barrier 1.86 eV, hole barrier 4.78 eV, dipole +0.62 eV and work of separation 0.99 J/m², with a bare work function of 3.79 eV for ZrMo₂ and Mo–O nearest across (its joined cell's furthest atom, of Mo, moved 0.29 Å)", "in the same DFT with ZrMo₂ ending in Mo, Zr₂Mo₂ at 1.3 Å, Mo₂ at 2.7 Å (the cut goes through a plane of Mo₂, and leaves it partly filled, with Mo), which ranks 0.32 J/m² behind: electron barrier 2.01 eV, hole barrier 4.63 eV, dipole +0.82 eV and work of separation 0.80 J/m², with a bare work function of 4.13 eV for ZrMo₂ and Mo–O nearest across (its joined cell's furthest atom, of Mo, moved 0.39 Å)"], "bonding": "shortest distance across 2.27 Å (Mo–O, the film's atom first); contacts within 1.17 times their covalent radii and 0.7 Å of both atoms' shortest: Mo–O 4.9 per nm² at 2.27–2.47 Å, Zr–O 4.9 per nm² at 2.29–2.55 Å, Zr–Al 3.7 per nm² at 2.79–3.11 Å, Mo–Al 6.1 per nm² at 2.86–3.04 Å", "structure": {"cell_A": [[0.0, 5.61, 0.0], [-14.514, 0.0, 0.0], [0.0, 0.0, 48.0]], "symbols": "O O Al Al O O Al Al O O O O Al Al O O Al Al O O O O Al Al O O Al Al O O O O Al Al O O Al Al O O O O Al Al O O Al Al O O O O Al Al O O Al Al O O O O Al Al O O Al Al O O O O Al Al O O Al Al O O O O Al Al O O Al Al O O O O Al Al O O Al Al O O O O Al Al O O Al Al O O O O Al Al O O Al Al O O O O Al Al O O Al Al O O O O Al Al O O Al Al O O O O Al Al O O Al Al O O O O Al Al O O Al Al O O O O Al Al O O Al Al O O O O Al Al O O Al Al O O O O Al Al O O Al Al O O O O Al Al O O Al Al O O Mo Mo Zr Zr Mo Mo Mo Mo Zr Zr Mo Mo Mo Mo Zr Zr Mo Mo Mo Mo Zr Zr Mo Mo Mo Mo Zr Zr Mo Mo Mo Mo Zr Zr Mo Mo Mo Mo Zr Zr Mo Mo Mo Mo Zr Zr Mo Mo Mo Mo Zr Zr Mo Mo Mo Mo Zr Zr Mo Mo", "substrate_atoms": 200, "positions_from_the_learned_potential_A": [[-10.16, 1.14, 6.51], [-10.16, 4.31, 6.54], [-11.61, 5.53, 6.77], [-10.16, 2.72, 7.35], [-11.61, 2.7, 8.37], [-11.61, 5.56, 8.59], [-10.16, 5.52, 9.56], [-11.61, 2.8, 10.25], [-10.16, 3.97, 10.34], [-10.16, 1.45, 10.44], [-11.61, 2.64, 12.19], [-8.71, 0.11, 12.32], [-10.16, 1.28, 12.36], [-11.61, 4.16, 13.13], [-10.16, 4.11, 14.11], [-10.16, 1.41, 14.22], [-11.61, 1.36, 15.2], [-10.16, 4.23, 15.97], [-11.61, 5.41, 16.01], [-8.71, 2.88, 16.14], [-10.16, 4.06, 17.89], [-10.16, 1.53, 18.02], [-11.61, 2.71, 18.06], [-10.16, 5.59, 18.83], [-11.61, 5.54, 19.81], [-11.61, 2.83, 19.92], [-10.16, 2.78, 20.91], [-11.61, 0.05, 21.67], [-10.16, 1.23, 21.72], [-10.16, 4.31, 21.84], [-11.63, 5.47, 23.59], [-8.69, 2.97, 23.7], [-10.18, 4.12, 23.71], [-11.64, 1.4, 24.46], [-10.15, 1.36, 25.38], [-10.19, 4.23, 25.58], [-8.72, 4.18, 26.49], [-10.13, 1.37, 27.15], [-8.77, 2.66, 27.41], [-8.77, 0.06, 27.47], [-7.26, 1.14, 6.51], [-7.26, 4.31, 6.54], [-8.71, 5.53, 6.77], [-7.26, 2.72, 7.35], [-8.71, 2.7, 8.37], [-8.71, 5.56, 8.59], [-7.26, 5.52, 9.56], [-8.71, 2.8, 10.25], [-7.26, 3.97, 10.34], [-7.26, 1.45, 10.44], [-8.71, 2.64, 12.19], [-5.81, 0.11, 12.32], [-7.26, 1.28, 12.36], [-8.71, 4.16, 13.13], [-7.26, 4.11, 14.11], [-7.26, 1.41, 14.22], [-8.71, 1.36, 15.2], [-7.26, 4.23, 15.97], [-8.71, 5.41, 16.01], [-5.81, 2.88, 16.14], [-7.26, 4.06, 17.89], [-7.26, 1.53, 18.02], [-8.71, 2.71, 18.06], [-7.26, 5.59, 18.83], [-8.71, 5.54, 19.81], [-8.71, 2.83, 19.92], [-7.26, 2.78, 20.91], [-8.71, 0.05, 21.67], [-7.26, 1.23, 21.72], [-7.26, 4.31, 21.84], [-8.69, 5.47, 23.59], [-5.78, 2.96, 23.77], [-7.24, 4.13, 23.72], [-8.67, 1.4, 24.45], [-7.28, 1.37, 25.53], [-7.25, 4.24, 25.59], [-5.83, 4.22, 26.6], [-7.36, 1.39, 27.48], [-5.9, 2.67, 27.45], [-5.88, 0.14, 27.47], [-4.35, 1.14, 6.51], [-4.35, 4.31, 6.54], [-5.81, 5.53, 6.77], [-4.35, 2.72, 7.35], [-5.81, 2.7, 8.37], [-5.8, 5.56, 8.59], [-4.35, 5.52, 9.56], [-5.8, 2.8, 10.25], [-4.35, 3.97, 10.34], [-4.35, 1.45, 10.44], [-5.81, 2.64, 12.19], [-2.9, 0.11, 12.32], [-4.35, 1.28, 12.36], [-5.81, 4.16, 13.13], [-4.35, 4.11, 14.11], [-4.35, 1.41, 14.22], [-5.81, 1.36, 15.2], [-4.35, 4.23, 15.97], [-5.81, 5.41, 16.01], [-2.9, 2.88, 16.14], [-4.35, 4.06, 17.89], [-4.35, 1.53, 18.02], [-5.81, 2.71, 18.06], [-4.35, 5.59, 18.83], [-5.81, 5.54, 19.81], [-5.81, 2.83, 19.92], [-4.35, 2.78, 20.91], [-5.81, 0.05, 21.67], [-4.35, 1.23, 21.72], [-4.35, 4.31, 21.84], [-5.79, 5.49, 23.63], [-2.9, 2.96, 23.79], [-4.34, 4.14, 23.77], [-5.81, 1.4, 24.56], [-4.35, 1.37, 25.58], [-4.33, 4.24, 25.71], [-2.9, 4.21, 26.71], [-4.48, 1.41, 27.42], [-2.88, 2.68, 27.68], [-2.86, 0.11, 27.71], [-1.45, 1.14, 6.51], [-1.45, 4.31, 6.54], [-2.9, 5.53, 6.77], [-1.45, 2.72, 7.35], [-2.9, 2.7, 8.37], [-2.9, 5.56, 8.59], [-1.45, 5.52, 9.56], [-2.9, 2.8, 10.25], [-1.45, 3.97, 10.34], [-1.45, 1.45, 10.44], [-2.9, 2.64, 12.19], [-0.0, 0.11, 12.32], [-1.45, 1.28, 12.36], [-2.9, 4.16, 13.13], [-1.45, 4.11, 14.11], [-1.45, 1.41, 14.22], [-2.9, 1.36, 15.2], [-1.45, 4.23, 15.97], [-2.9, 5.41, 16.01], [-0.0, 2.88, 16.14], [-1.45, 4.06, 17.89], [-1.45, 1.53, 18.02], [-2.9, 2.71, 18.06], [-1.45, 5.59, 18.83], [-2.9, 5.54, 19.81], [-2.9, 2.83, 19.92], [-1.45, 2.78, 20.91], [-2.9, 0.05, 21.67], [-1.45, 1.23, 21.72], [-1.45, 4.31, 21.84], [-2.9, 5.49, 23.65], [-0.02, 2.96, 23.78], [-1.46, 4.14, 23.77], [-2.89, 1.4, 24.59], [-1.46, 1.38, 25.63], [-1.46, 4.24, 25.7], [-14.49, 4.22, 26.62], [-1.38, 1.4, 27.57], [-14.46, 2.67, 27.5], [-14.45, 0.14, 27.53], [-13.06, 1.14, 6.51], [-13.06, 4.31, 6.54], [-14.51, 5.53, 6.77], [-13.06, 2.72, 7.35], [-14.51, 2.7, 8.37], [-14.51, 5.56, 8.59], [-13.06, 5.52, 9.56], [-14.51, 2.8, 10.25], [-13.06, 3.97, 10.34], [-13.06, 1.45, 10.44], [-14.51, 2.64, 12.19], [-11.61, 0.11, 12.32], [-13.06, 1.28, 12.36], [0.0, 4.16, 13.13], [-13.06, 4.11, 14.11], [-13.06, 1.41, 14.22], [0.0, 1.36, 15.2], [-13.06, 4.23, 15.97], [0.0, 5.41, 16.01], [-11.61, 2.88, 16.14], [-13.06, 4.06, 17.89], [-13.06, 1.53, 18.02], [0.0, 2.71, 18.06], [-13.06, 5.59, 18.83], [0.0, 5.54, 19.81], [0.0, 2.83, 19.92], [-13.06, 2.78, 20.91], [0.0, 0.05, 21.67], [-13.06, 1.23, 21.72], [-13.06, 4.31, 21.84], [-0.02, 5.49, 23.65], [-11.63, 2.96, 23.69], [-13.07, 4.13, 23.75], [-0.02, 1.41, 24.58], [-13.05, 1.38, 25.51], [-13.04, 4.23, 25.65], [-11.59, 4.21, 26.63], [-12.99, 1.4, 27.39], [-11.52, 2.62, 27.43], [-11.53, 0.17, 27.45], [-4.55, 4.28, 41.49], [-0.8, 1.48, 41.49], [-1.76, 4.29, 40.31], [-3.58, 1.48, 40.31], [-6.3, 2.88, 40.37], [-6.3, 0.07, 40.37], [-0.88, 1.48, 39.02], [-4.46, 4.29, 39.02], [-5.39, 1.48, 37.71], [-7.21, 4.29, 37.71], [-2.67, 0.08, 37.68], [-2.67, 2.88, 37.68], [-4.49, 4.29, 36.36], [-0.86, 1.48, 36.36], [-1.77, 4.28, 35.02], [-3.58, 1.48, 35.02], [-6.3, 2.88, 35.02], [-6.31, 0.08, 35.01], [-0.86, 1.48, 33.71], [-4.49, 4.29, 33.73], [-5.43, 1.48, 32.38], [-7.16, 4.28, 32.33], [-2.65, 0.07, 32.42], [-2.66, 2.89, 32.42], [-4.49, 4.28, 31.05], [-0.82, 1.47, 30.99], [-1.87, 4.3, 29.83], [-3.47, 1.48, 29.98], [-6.14, 2.87, 29.72], [-6.1, 0.07, 29.74], [-11.8, 4.28, 41.49], [-8.05, 1.48, 41.49], [-9.02, 4.29, 40.31], [-10.84, 1.48, 40.31], [-13.56, 2.88, 40.37], [-13.56, 0.07, 40.37], [-8.14, 1.48, 39.02], [-11.72, 4.29, 39.02], [-12.65, 1.48, 37.71], [-14.47, 4.29, 37.71], [-9.93, 0.08, 37.68], [-9.93, 2.88, 37.68], [-11.75, 4.29, 36.36], [-8.12, 1.48, 36.36], [-9.03, 4.28, 35.02], [-10.84, 1.48, 35.02], [-13.56, 2.88, 35.02], [-13.56, 0.08, 35.01], [-8.12, 1.48, 33.65], [-11.73, 4.29, 33.66], [-12.69, 1.48, 32.35], [-14.44, 4.28, 32.35], [-9.89, 0.09, 32.26], [-9.9, 2.89, 32.26], [-11.79, 4.29, 30.99], [-7.99, 1.5, 30.87], [-8.82, 4.36, 29.7], [-11.1, 1.5, 29.88], [-13.73, 2.9, 29.75], [-13.7, 0.0, 29.78]], "relaxed_positions_A": [[-10.16, 1.14, 6.51], [-10.16, 4.31, 6.54], [-11.61, 5.53, 6.77], [-10.16, 2.72, 7.35], [-11.61, 2.7, 8.37], [-11.61, 5.56, 8.59], [-10.16, 5.52, 9.56], [-11.61, 2.8, 10.25], [-10.16, 3.97, 10.34], [-10.16, 1.45, 10.44], [-11.61, 2.64, 12.19], [-8.71, 0.11, 12.32], [-10.16, 1.28, 12.36], [-11.61, 4.16, 13.13], [-10.16, 4.11, 14.11], [-10.16, 1.41, 14.22], [-11.61, 1.36, 15.2], [-10.16, 4.23, 15.97], [-11.61, 5.41, 16.01], [-8.71, 2.88, 16.14], [-10.16, 4.06, 17.89], [-10.16, 1.53, 18.02], [-11.61, 2.71, 18.06], [-10.16, 5.59, 18.83], [-11.61, 5.54, 19.81], [-11.61, 2.83, 19.92], [-10.16, 2.78, 20.91], [-11.61, 0.05, 21.67], [-10.16, 1.23, 21.72], [-10.16, 4.31, 21.84], [-11.63, 5.47, 23.58], [-8.7, 2.97, 23.67], [-10.18, 4.12, 23.73], [-11.64, 1.4, 24.47], [-10.15, 1.36, 25.37], [-10.19, 4.22, 25.57], [-8.72, 4.18, 26.5], [-10.13, 1.37, 27.16], [-8.79, 2.64, 27.34], [-8.78, 0.06, 27.49], [-7.26, 1.14, 6.51], [-7.26, 4.31, 6.54], [-8.71, 5.53, 6.77], [-7.26, 2.72, 7.35], [-8.71, 2.7, 8.37], [-8.71, 5.56, 8.59], [-7.26, 5.52, 9.56], [-8.71, 2.8, 10.25], [-7.26, 3.97, 10.34], [-7.26, 1.45, 10.44], [-8.71, 2.64, 12.19], [-5.81, 0.11, 12.32], [-7.26, 1.28, 12.36], [-8.71, 4.16, 13.13], [-7.26, 4.11, 14.11], [-7.26, 1.41, 14.22], [-8.71, 1.36, 15.2], [-7.26, 4.23, 15.97], [-8.71, 5.41, 16.01], [-5.81, 2.88, 16.14], [-7.26, 4.06, 17.89], [-7.26, 1.53, 18.02], [-8.71, 2.71, 18.06], [-7.26, 5.59, 18.83], [-8.71, 5.54, 19.81], [-8.71, 2.83, 19.92], [-7.26, 2.78, 20.91], [-8.71, 0.05, 21.67], [-7.26, 1.23, 21.72], [-7.26, 4.31, 21.84], [-8.7, 5.48, 23.56], [-5.78, 2.96, 23.76], [-7.25, 4.13, 23.74], [-8.68, 1.41, 24.44], [-7.29, 1.38, 25.5], [-7.26, 4.28, 25.56], [-5.85, 4.3, 26.58], [-7.4, 1.44, 27.43], [-5.99, 2.78, 27.42], [-5.96, 0.21, 27.46], [-4.35, 1.14, 6.51], [-4.35, 4.31, 6.54], [-5.81, 5.53, 6.77], [-4.35, 2.72, 7.35], [-5.81, 2.7, 8.37], [-5.8, 5.56, 8.59], [-4.35, 5.52, 9.56], [-5.8, 2.8, 10.25], [-4.35, 3.97, 10.34], [-4.35, 1.45, 10.44], [-5.81, 2.64, 12.19], [-2.9, 0.11, 12.32], [-4.35, 1.28, 12.36], [-5.81, 4.16, 13.13], [-4.35, 4.11, 14.11], [-4.35, 1.41, 14.22], [-5.81, 1.36, 15.2], [-4.35, 4.23, 15.97], [-5.81, 5.41, 16.01], [-2.9, 2.88, 16.14], [-4.35, 4.06, 17.89], [-4.35, 1.53, 18.02], [-5.81, 2.71, 18.06], [-4.35, 5.59, 18.83], [-5.81, 5.54, 19.81], [-5.81, 2.83, 19.92], [-4.35, 2.78, 20.91], [-5.81, 0.05, 21.67], [-4.35, 1.23, 21.72], [-4.35, 4.31, 21.84], [-5.78, 5.5, 23.62], [-2.91, 2.93, 23.79], [-4.33, 4.14, 23.81], [-5.81, 1.41, 24.58], [-4.37, 1.37, 25.63], [-4.31, 4.26, 25.74], [-2.85, 4.12, 26.74], [-4.61, 1.54, 27.48], [-2.91, 2.54, 27.63], [-2.54, -0.13, 27.83], [-1.45, 1.14, 6.51], [-1.45, 4.31, 6.54], [-2.9, 5.53, 6.77], [-1.45, 2.72, 7.35], [-2.9, 2.7, 8.37], [-2.9, 5.56, 8.59], [-1.45, 5.52, 9.56], [-2.9, 2.8, 10.25], [-1.45, 3.97, 10.34], [-1.45, 1.45, 10.44], [-2.9, 2.64, 12.19], [0.0, 0.11, 12.32], [-1.45, 1.28, 12.36], [-2.9, 4.16, 13.13], [-1.45, 4.11, 14.11], [-1.45, 1.41, 14.22], [-2.9, 1.36, 15.2], [-1.45, 4.23, 15.97], [-2.9, 5.41, 16.01], [0.0, 2.88, 16.14], [-1.45, 4.06, 17.89], [-1.45, 1.53, 18.02], [-2.9, 2.71, 18.06], [-1.45, 5.59, 18.83], [-2.9, 5.54, 19.81], [-2.9, 2.83, 19.92], [-1.45, 2.78, 20.91], [-2.9, 0.05, 21.67], [-1.45, 1.23, 21.72], [-1.45, 4.31, 21.84], [-2.91, 5.49, 23.64], [-0.01, 2.94, 23.74], [-1.45, 4.12, 23.8], [-2.9, 1.39, 24.64], [-1.45, 1.34, 25.63], [-1.44, 4.19, 25.67], [-14.49, 4.24, 26.64], [-1.36, 1.34, 27.56], [-14.47, 2.7, 27.53], [-14.38, 0.17, 27.5], [-13.06, 1.14, 6.51], [-13.06, 4.31, 6.54], [-14.51, 5.53, 6.77], [-13.06, 2.72, 7.35], [-14.51, 2.7, 8.37], [-14.51, 5.56, 8.59], [-13.06, 5.52, 9.56], [-14.51, 2.8, 10.25], [-13.06, 3.97, 10.34], [-13.06, 1.45, 10.44], [-14.51, 2.64, 12.19], [-11.61, 0.11, 12.32], [-13.06, 1.28, 12.36], [0.0, 4.16, 13.13], [-13.06, 4.11, 14.11], [-13.06, 1.41, 14.22], [0.0, 1.36, 15.2], [-13.06, 4.23, 15.97], [0.0, 5.41, 16.01], [-11.61, 2.88, 16.14], [-13.06, 4.06, 17.89], [-13.06, 1.53, 18.02], [0.0, 2.71, 18.06], [-13.06, 5.59, 18.83], [0.0, 5.54, 19.81], [0.0, 2.83, 19.92], [-13.06, 2.78, 20.91], [0.0, 0.05, 21.67], [-13.06, 1.23, 21.72], [-13.06, 4.31, 21.84], [-0.01, 5.48, 23.63], [-11.63, 2.95, 23.66], [-13.07, 4.12, 23.78], [-0.02, 1.4, 24.6], [-13.04, 1.4, 25.52], [-13.04, 4.22, 25.65], [-11.59, 4.21, 26.64], [-12.97, 1.41, 27.41], [-11.49, 2.64, 27.48], [-11.51, 0.18, 27.42], [-4.59, 4.5, 41.59], [-0.84, 1.7, 41.59], [-1.8, 4.51, 40.41], [-3.62, 1.7, 40.41], [-6.34, 3.1, 40.48], [-6.34, 0.29, 40.48], [-0.92, 1.7, 39.12], [-4.5, 4.51, 39.12], [-5.43, 1.7, 37.81], [-7.25, 4.51, 37.81], [-2.71, 0.3, 37.78], [-2.71, 3.1, 37.78], [-4.53, 4.51, 36.47], [-0.9, 1.7, 36.46], [-1.81, 4.5, 35.12], [-3.62, 1.7, 35.12], [-6.34, 3.1, 35.12], [-6.34, 0.3, 35.12], [-0.91, 1.7, 33.8], [-4.54, 4.51, 33.82], [-5.44, 1.72, 32.47], [-7.22, 4.53, 32.38], [-2.7, 0.29, 32.48], [-2.7, 3.12, 32.47], [-4.54, 4.51, 31.08], [-0.82, 1.71, 31.05], [-1.91, 4.62, 29.86], [-3.45, 1.81, 30.0], [-6.19, 2.98, 29.76], [-6.03, 0.37, 29.72], [-11.84, 4.5, 41.59], [-8.09, 1.7, 41.59], [-9.06, 4.51, 40.41], [-10.88, 1.7, 40.41], [-13.6, 3.1, 40.48], [-13.59, 0.29, 40.48], [-8.18, 1.7, 39.12], [-11.76, 4.51, 39.12], [-12.69, 1.7, 37.81], [-14.51, 4.51, 37.81], [-9.97, 0.3, 37.78], [-9.97, 3.1, 37.78], [-11.79, 4.51, 36.47], [-8.16, 1.7, 36.46], [-9.07, 4.5, 35.12], [-10.87, 1.7, 35.12], [-13.6, 3.1, 35.12], [-13.6, 0.3, 35.12], [-8.16, 1.72, 33.74], [-11.77, 4.52, 33.77], [-12.73, 1.72, 32.45], [-14.51, 4.51, 32.44], [-9.93, 0.37, 32.38], [-9.96, 3.15, 32.37], [-11.8, 4.56, 31.08], [-8.09, 1.76, 30.95], [-8.97, 4.75, 29.77], [-11.17, 1.89, 29.9], [-13.86, 3.11, 29.69], [-13.67, 0.12, 29.86]], "largest_force_eV_per_A": 0.077}, "run_times": ["structure search with the learned potential PET-MAD and D3 (260 atoms): 577 s on 16 vCPUs (Intel Xeon).", "r²SCAN+rVV10 potentials and edges of a bulk crystal in our DFT code (10 atoms): 5 s on 16 vCPUs (Intel Xeon).", "HSE06 band edges of a bulk crystal in our DFT code (10 atoms): 27 s on 16 vCPUs (Intel Xeon).", "r²SCAN+rVV10 relaxation of a slab in our DFT code, 7 runs (60 to 260 atoms): 190 to 3,161 s each on 16 vCPUs (AMD EPYC, Intel Xeon).", "r²SCAN+rVV10 single point of a slab in our DFT code, 7 runs (60 to 260 atoms): 47 to 974 s each on 16 vCPUs (AMD EPYC, Intel Xeon)."]}